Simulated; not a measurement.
{"property": "ideal tensile strength", "host": "InP", "host_structure": "zinc-blende", "load": "tension along [1 1 1]", "guest": "As on 1 of 8 P sites", "cell": "In8P7As", "series": ["The ideal strength of zinc-blende InP in tension along [1 1 1], with a guest on 1 of 8 P sites", "The ideal strength of zinc-blende InP in tension along [1 1 1], by its share of As on P sites"], "definition": "The crystal is stretched along [1 1 1], which is z, with its atoms and the other five stresses relaxed. The x axis is along [1 -1 0]. The guests form an ordered, neutral superlattice, whether or not so much would dissolve. Its planes of guests can set the peak, so a random solution's strength may be quite different. The ideal strength is the first peak of the true stress against the engineering strain, along a path that keeps the cell's periodicity and the symmetry that the load leaves. It is an upper bound for a crystal with no defects, and real ones usually fail far below it.", "method": "r²SCAN, PBEsol and RPBE each relaxed the crystal and followed its own path, in VASP 6.6.1 (a patched build), in a cell of 16 atoms with 216 k-points and Gaussian smearing of 0.1 eV. All values are from plane waves to 600 eV and the PAW datasets In_d_GW, P_h and As_d. Stresses were corrected for the basis's Pulay stress. An optimiser of ours relaxed whatever the load's symmetry leaves free, until what was left should change the stress by about 1% or 0.02 GPa, though a point, even the peak, can be some 6% high where the crystal is about to give way. The highest point was then nudged, within that symmetry, and relaxed again more tightly. A fall of under 2% or 0.1 GPa isn't counted as a peak. The peak is the highest calculated point, so its strain can be off by half a step, and its stress can be about 2% low. HSE06 is a single point at r²SCAN's peak, on 8 k-points. Its stress is the slope of its energy along that path, with r²SCAN's change to the finer mesh added, so it only estimates its own peak. The runs had no spin, and at the highest stress a start from parallel moments found no lower state. With no load, the cell was also relaxed from a shake, which found nothing over 0.015 eV lower. It was then relaxed with each unlike bond of the guest pulled open by 1 Å, which found nothing over 0.01 eV lower. The pure host's path, on its own usual k-mesh, was tested near its highest stress, and further back if it was unstable there. The test took the phonons by finite displacements (Phonopy), at the 16 wavevectors of a supercell of 32 atoms with 54 k-points, and long waves in every direction from the elastic constants under that stress. It misses instabilities at other wavevectors, and any that has healed by that strain. Wavevectors are in the conventional cell's reciprocal vectors. Gaps are those on the k-mesh. There is no spin–orbit coupling, zero-point motion or temperature.", "known_errors": "Values of this sort haven't been checked against measurements. In a sample of cases, a finer k-mesh with less smearing moved most peaks by under 1%, but several metals' by up to 7%. Where a curve pauses, the mesh can also decide whether that pause counts as the first peak, and so change the value severalfold. Single points in a second code, our DFT code, on the same structures gave most peak stresses within 2%, and all over 1 GPa within 6%. Where PBEsol's peak was estimated in the same way as HSE06's, as a test, it missed that functional's own by 1% at the median, but by over 10% in a few cases. ", "peak_stress_GPa": {"r2SCAN": 12.2, "PBEsol": 12.2, "RPBE": 8.97, "HSE06": 12.2}, "agreement": "The methods span 3.23 GPa, or 28% of their mean size.", "strain_at_the_peak_percent": {"r2SCAN": 16.4, "PBEsol": 17.5, "RPBE": 15.0}, "how_the_path_ends": {"r2SCAN, PBEsol and RPBE": "The stress passes through a smooth peak."}, "earlier_instability": "Whether a distortion that the path forbids sets in earlier wasn't tested. In r²SCAN, in the pure host, no tested phonon or long wave is clearly unstable at a strain of 15.0%, where the stress is 99% of its highest.", "pure_host_peak_stress_on_the_same_k_points_GPa": {"r2SCAN": 12.6, "PBEsol": 12.5, "RPBE": 9.3}, "change_from_the_pure_host_percent": {"r2SCAN": -2.8, "PBEsol": -3.0, "RPBE": -3.5}, "agreement_on_the_change": "The methods agree on the sign. They span 0.7 percentage points, or 23% of their mean size.", "unstrained_crystal": {"space_group": "F-43m (216)", "conventional_cell_to_which_the_indices_refer_as_a_mean_over_the_supercell": {"r2SCAN": {"a_ang": 5.931}, "PBEsol": {"a_ang": 5.904}, "RPBE": {"a_ang": 6.046}}, "volume_that_the_guest_adds_good_to_about_1_r2SCAN_ang3": 5.1, "structure_r2SCAN": {"cell_ang": [[-4.194, -2.421, 6.848], [4.194, -2.421, 6.848], [0.0, 4.842, 6.848]], "atoms_ang": ["In 0.000 0.000 -0.043", "In 0.000 2.462 3.439", "P 0.000 2.418 5.994", "In 2.132 -1.231 3.439", "P 2.094 -1.209 5.994", "In 2.099 1.212 6.847", "P 2.094 1.209 9.414", "In -2.132 -1.231 3.439", "P -2.094 -1.209 5.994", "In -2.099 1.212 6.847", "P -2.094 1.209 9.414", "In 0.000 -2.424 6.847", "P 0.000 -2.418 9.414", "In 0.000 0.000 10.275", "P 0.000 0.000 12.840", "As 0.000 0.000 2.568"]}}, "path_r2SCAN": {"columns": ["strain_percent", "stress_GPa", "energy_meV_per_atom", "volume_change_percent", "strain_along_x_percent", "strain_along_y_percent", "the_In–P_bond_that_stretches_most_ang", "gap_eV"], "rows": ["0.0 | -0.01 | 0.0 | 0.0 | 0.0 | 0.0 | 2.567 | 0.88", "1.0 | 1.09 | 0.9 | 0.6 | -0.2 | -0.2 | 2.58 | 0.82", "2.5 | 2.72 | 5.5 | 1.4 | -0.5 | -0.5 | 2.601 | 0.71", "5.0 | 5.32 | 21.7 | 2.9 | -1.0 | -1.0 | 2.64 | 0.5", "7.5 | 7.7 | 47.7 | 4.6 | -1.4 | -1.4 | 2.689 | 0.28", "10.0 | 9.71 | 82.3 | 6.3 | -1.7 | -1.7 | 2.744 | 0.0", "12.5 | 11.2 | 123.6 | 8.3 | -1.9 | -1.9 | 2.817 | 0.0", "15.0 | 12.1 | 169.5 | 10.5 | -2.0 | -2.0 | 2.906 | 0.0", "16.4 | 12.2 | 195.3 | 11.8 | -2.0 | -2.0 | 2.969 | 0.0", "17.5 | 12.2 | 217.2 | 12.9 | -2.0 | -2.0 | 3.02 | 0.0", "18.8 | 11.8 | 240.7 | 14.3 | -1.9 | -1.9 | 3.092 | 0.0", "20.0 | 11.1 | 263.1 | 15.8 | -1.8 | -1.8 | 3.174 | 0.0"]}, "path_PBEsol_strain_percent_and_stress_GPa": "0.0 0.0; 1.0 1.03; 2.5 2.59; 5.0 5.07; 7.5 7.36; 10.0 9.36; 12.5 10.9; 15.0 11.9; 17.5 12.2; 18.8 11.9; 20.0 11.5", "path_RPBE_strain_percent_and_stress_GPa": "0.0 0.0; 1.0 0.94; 2.5 2.29; 5.0 4.4; 7.5 6.25; 10.0 7.74; 12.5 8.71; 15.0 8.97; 16.2 8.84; 17.5 8.49", "at_the_highest_stress_r2SCAN": {"space_group": "R3m (160)", "stresses_xx_yy_zz_yz_xz_xy_GPa_tension_positive": [0.01, 0.01, 12.2, 0.0, 0.0, 0.0], "bonds_in_the_cell_with_their_lengths_unstrained_and_here_ang": ["4 In–P: 2.57 to 2.97", "3 In–P: 2.56 to 2.91", "1 In–As: 2.61 to 2.95", "3 In–As: 2.61 to 2.65", "9 In–P: 2.56 to 2.58", "6 In–P: 2.57 to 2.59", "6 In–P: 2.57 to 2.58"], "structure": {"cell_ang": [[-4.111, -2.373, 7.968], [4.111, -2.373, 7.968], [0.0, 4.747, 7.968]], "atoms_ang": ["In 0.000 0.000 -0.019", "In 0.000 2.406 4.033", "P 0.000 2.369 6.948", "In 2.084 -1.203 4.033", "P 2.052 -1.185 6.948", "In 2.059 1.189 7.980", "P 2.059 1.189 10.948", "In -2.084 -1.203 4.033", "P -2.052 -1.185 6.948", "In -2.059 1.189 7.980", "P -2.059 1.189 10.948", "In 0.000 -2.378 7.980", "P 0.000 -2.378 10.948", "In 0.000 0.000 11.956", "P 0.000 0.000 14.922", "As 0.000 0.000 2.932"]}}, "gaps_there_on_HSE06's_mesh_eV": {"HSE06": 0.09, "r2SCAN": 0.0}, "run_times": ["r²SCAN relaxation of the crystal, in VASP, 2 runs (2 atoms): 41 to 186 s each on 16 vCPUs (AMD EPYC, Intel Xeon).", "r²SCAN relaxations of the crystal with its guest, in VASP (16 atoms): 948 s on 32 vCPUs (AMD EPYC).", "r²SCAN relaxation of the crystal, in VASP (16 atoms): 1,821 s on 32 vCPUs (AMD EPYC).", "r²SCAN relaxations along the path, in VASP, 4 runs (16 atoms): 1,102 to 1,574 s each on 32 vCPUs (AMD EPYC, Intel Xeon).", "r²SCAN relaxations along the path, in VASP, 3 runs (2 atoms): 285 to 1,299 s each on 16 vCPUs (AMD EPYC).", "r²SCAN phonons and stiffness of the unstrained crystal, in VASP (32 atoms): 2,566 s on 32 vCPUs (AMD EPYC).", "r²SCAN phonons and stiffness of the strained crystal, in VASP (32 atoms): 4,723 s on 32 vCPUs (AMD EPYC).", "r²SCAN single point at the peak, and a trial of moments, in VASP (16 atoms): 1,062 s on 32 vCPUs (AMD EPYC).", "HSE06 single point at the peak, in VASP (16 atoms): 2,044 s on 32 vCPUs (AMD EPYC).", "r²SCAN single point at the peak, in VASP (16 atoms): 88 s on 32 vCPUs (AMD EPYC).", "PBEsol relaxation of the crystal, in VASP (16 atoms): 216 s on 32 vCPUs (AMD EPYC).", "PBEsol relaxations along the path, in VASP, 3 runs (16 atoms): 724 to 1,351 s each on 32 vCPUs (AMD EPYC).", "PBEsol relaxation of the crystal, in VASP (2 atoms): 33 s on 16 vCPUs (AMD EPYC).", "PBEsol relaxations along the path, in VASP (2 atoms): 421 s on 16 vCPUs (AMD EPYC).", "RPBE relaxation of the crystal, in VASP (16 atoms): 333 s on 32 vCPUs (AMD EPYC).", "RPBE relaxations along the path, in VASP, 2 runs (16 atoms): 1,224 to 1,450 s each on 32 vCPUs (AMD EPYC).", "RPBE relaxation of the crystal, in VASP (2 atoms): 25 s on 16 vCPUs (Intel Xeon).", "RPBE relaxations along the path, in VASP (2 atoms): 306 s on 16 vCPUs (AMD EPYC)."]}